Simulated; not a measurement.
{"series": "Adsorption of ethyl compounds, EtX, on hydroxylated β-Ga₂O₃(010), with 5.8 terminal OH and 5.8 bridging OH per nm²", "what_changes": "the head group X", "about": "These values are gathered from the members' own records, and the series may have further members that aren't given here. A pair of members is compared in the methods that have both. The methods disagree on it if two put it in opposite orders, each by more than any stated margin, and it's otherwise too close to tell if one is within that margin. Signs are counted likewise. A percentage is null where the mean size is within the margin. Agreement between methods doesn't show that they're right.", "quantities": [{"quantity": "adsorption energy, in eV", "methods_and_checks": ["Plane-wave PAW DFT, with one adsorbate in a periodic slab's cell. A learned potential proposed the poses, r²SCAN+rVV10 relaxed the best, and the other functionals took its lowest structure, which they relaxed again on metals and left as it was elsewhere, so another form may be lower in them. Each value is for the lowest structure found in which the adsorbate stays whole, counted from the clean slab and the free adsorbate, and is negative for binding. A member that reacted in every start, or in effect in its lowest structure, is missing. Reactions weren't searched for and no barrier was calculated, so a member with no remark on a lower product may be only metastable too. Members can also differ in their cell, as each one's coverage shows, and unlike surfaces in their slab's thickness and in how fully they're ended."], "members": [{"member": "C2H6", "note": "0.7 per nm²; no bond to the surface; counted from a metastable form of the clean slab; its class is unchecked against measurements", "r²SCAN+rVV10": -0.35, "rev-vdW-DF2": -0.27, "RPBE-D3": -0.33, "HSE06-D3": -0.33, "ωB97M-V": -0.35}, {"member": "EtOH", "note": "0.7 per nm²; O bonded to the surface's Ga at 2.11 Å, hydrogen-bonded; counted from a metastable form of the clean slab; its class is unchecked against measurements", "r²SCAN+rVV10": -1.12, "rev-vdW-DF2": -0.9, "RPBE-D3": -0.83, "HSE06-D3": -0.97, "ωB97M-V": -1.09}, {"member": "EtSH", "note": "0.7 per nm²; S bonded to the surface's Ga at 2.60 Å, hydrogen-bonded; counted from a metastable form of the clean slab; its class is unchecked against measurements", "r²SCAN+rVV10": -0.88, "rev-vdW-DF2": -0.72, "RPBE-D3": -0.78, "HSE06-D3": -0.84, "ωB97M-V": -0.81}], "agreement": {"margin": 0.05, "all methods": {"on_each_member's_sign": {"agree": 3, "disagree": 0}, "on_each_pair's_order": {"agree": 2, "disagree": 0, "too_close_to_tell": 1}}, "rev-vdW-DF2 against r²SCAN+rVV10": {"on_each_member's_sign": {"agree": 3, "disagree": 0}, "on_each_pair's_order": {"agree": 3, "disagree": 0}, "mean_difference": 0.153, "mean_absolute_difference_as_percent_of_the_mean_size": 19.6, "mean_absolute_difference_in_changes_between_members_as_percent_of_their_mean_size": 18.2}, "RPBE-D3 against r²SCAN+rVV10": {"on_each_member's_sign": {"agree": 3, "disagree": 0}, "on_each_pair's_order": {"agree": 2, "disagree": 0, "too_close_to_tell": 1}, "mean_difference": 0.137, "mean_absolute_difference_as_percent_of_the_mean_size": 17.4, "mean_absolute_difference_in_changes_between_members_as_percent_of_their_mean_size": 35.1}, "HSE06-D3 against r²SCAN+rVV10": {"on_each_member's_sign": {"agree": 3, "disagree": 0}, "on_each_pair's_order": {"agree": 3, "disagree": 0}, "mean_difference": 0.07, "mean_absolute_difference_as_percent_of_the_mean_size": 8.9, "mean_absolute_difference_in_changes_between_members_as_percent_of_their_mean_size": 16.9}, "ωB97M-V against r²SCAN+rVV10": {"on_each_member's_sign": {"agree": 3, "disagree": 0}, "on_each_pair's_order": {"agree": 3, "disagree": 0}, "mean_difference": 0.0333, "mean_absolute_difference_as_percent_of_the_mean_size": 4.3, "mean_absolute_difference_in_changes_between_members_as_percent_of_their_mean_size": 9.1}}}]}